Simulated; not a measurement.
{"property": "local vibrational modes of a defect", "host": "cubic BN", "formula": "BN", "defect": "Mg on a site of B paired with an interstitial H", "symbol": "Mg_B–H_i", "charge": "-2", "space_group_of_the_host": "F-43m", "series": ["Local modes of an interstitial H paired with another defect, in cubic BN", "Local modes of Mg_B–H_i in cubic BN, by charge", "Local modes of Mg_B–H_i(-2) across hosts"], "method": "Every value is calculated by DFT, and not measured, in the plane-wave PAW program VASP 6.6.1, and is in the meta-GGA r²SCAN unless it's under another method's name. The cell has 96 sites, on the lattice of r²SCAN in our DFT code, with one mean-value k-point, a cutoff of 500 eV and the PAW files B_GW, H_GW, Mg and N_GW_new. Its charge has a uniform background, and its forces no correction for that. Each run began with a rough one in PBEsol, from neutral atoms, whose mismatch in charge can set off a BRMIX warning there. The form and spin that it starts from were the lowest at this charge in HSE06, in a search of many sites, shapes and spins in our DFT code, on an earlier build, in which this charge is stable for some Fermi levels. That leaves out states whose carrier spreads into the host's bands. Such a search misses a lower form in about 4% of cases. r²SCAN relaxed that start, and moved the light atom (H#1) by ±0.02 Å along three axes. The other force constants began as the perfect supercell's in r²SCAN, with guessed springs for new bonds. Those that a local mode needs were then calculated, by further moves along it, until at least 95% of it lay along calculated moves. That analysis is by our own code. To compare methods, the screened hybrid HSE06 and the GGAs PBEsol and RPBE were each set to relax the defect in that cell, and to move it there along the highest of those modes, up to three (only the highest of a degenerate set), allowing for a small change in their shape. All keep that one lattice. Each method's own would change its values. A stretch's anharmonic levels solve Schrödinger's equation on r²SCAN's curve along that mode alone. That leaves out its coupling to bends, rotation and the neighbours' own motion, which matters most for H between two atoms or in a strong hydrogen bond. There is no dispersion term, spin–orbit coupling, temperature or zero-point expansion of the lattice.", "lab_check": "For modes of H, r²SCAN passed a check against 43 measured lines, mostly stretches, in Si, Ge, III–V and II–VI compounds and oxides. Taking the anharmonic fundamental where one is given, it was 3.3% off on average and 12% at worst, and its changes between defects in one host were 15% off, with the right sign in all 61 that were over 3%. Ten of those stretches have only a harmonic value, which was 5% too high on average. With the same anharmonic shifts, HSE06 was about 4% off (mostly too high), PBEsol 6% (mostly too low) and RPBE 3%. Over both H and heavier atoms, 45 isotope shifts were 4.6% off. Most of the measured lines were read in abstracts, reviews and tables, and no mode in a gap of the host's bands was among them.", "known_error": "In 95 defects in oxides, nitrides and other crystals with wide gaps, a cell of about twice this size changed local modes by 0.5% on average and 2.6% at most, but for one that relaxed otherwise. A 2×2×2 k-mesh changed those of about 120 defects by 0.2% on average and 3% at most. Harder PAW files at 950 eV changed 115 defects' modes by 0.5% on average and 7% at most. Moving every atom changed three defects' by at most 0.2%. A mode near a band's edge can count as local in one cell and not in another, and one can be missed if it's weakly localised, above all in a gap, or if it lies mostly on a displaced neighbour. Under 1,000 cm⁻¹ HSE06's values, which come from its forces, are now and then rough. ", "definitions": "A local mode here lies outside the perfect crystal's phonon bands (over 1% above their top, or in a gap and 2.5% clear of them), and has at least 30% of its kinetic energy on the light atoms and their neighbours. The defect's other atoms may have modes of their own, which are given apart, and only where they were calculated and lie over 2% above the bands. The point group is that of the atoms within about 3 Å of the defect, to 0.05 Å. Modes that it makes degenerate are given as one, at their mean, since the cell's shape and its k-points can split them, and can lower the point group too. Wavenumbers are harmonic unless they're called anharmonic, and are for each element's commonest isotope. Whether a mode shows in infrared absorption or Raman scattering isn't calculated. A light atom's force constants and own wavenumbers are with every other atom held, along its three principal axes, and aren't lines of a spectrum. Its quartiles are those of the wavenumbers among which its kinetic energy along that axis is shared once all atoms move. Inside the host's bands these are rough, since they rest mostly on the perfect crystal's force constants, and are no sharp lines. A small v is a vacancy.", "structure_in_r²SCAN": {"shape": "One Mg lies on a 4-fold site of B, with 1 H at 1.59 Å, 4 N at 1.80 to 1.85 Å and 1 B at 2.27 Å. One H lies between the sites, with 1 B at 1.16 Å. Those two atoms are 1.59 Å apart. Of the host's other atoms, these have drawn apart: N–B from 1.56 to 2.06 Å.", "point_group": "Cs", "atoms_Å": {"H#1": "0.000 0.000 0.000", "B#2": "-0.671 0.668 -0.668", "Mg#3": "-0.891 -0.927 0.928"}, "largest_force_left_eV/Å": 0.007}, "electrons_in_r²SCAN": {"net_spin_μB": 0, "least_gap_within_one_spin_at_the_k_point_eV": 4.21, "energies_of_other_net_spins_above_it_unrelaxed_eV": {"2 μB": 4.45}}, "top_of_the_host's_phonon_bands_in_r²SCAN": "1312 cm⁻¹, from the force constants of a perfect cell of 216 sites. Those lack the long-range field of the longest longitudinal optical waves, which may lie higher, or in a gap. Without that field a gap among the optical bands can also close, and a mode in it then isn't listed.", "local_modes": [{"r²SCAN_wavenumber_cm⁻¹": 2834, "degeneracy": 1, "lies": "116% above the host's phonon bands", "motion": "It mainly stretches B#2–H#1.", "shares_of_its_kinetic_energy": {"H#1": 0.96, "B#2": 0.03}, "moves_for_a_longest_of_1": {"H#1": "0.33 -0.67 0.67", "B#2": "-0.03 0.03 -0.03"}, "changes_of_bonds_with_those_moves": {"H#1–B#2": 1.02, "H#1–Mg#3": -0.61}, "direction_of_H#1's_move": "16° from a ⟨111⟩ direction", "isotopes_in_r²SCAN": [{"change": "D in place of H at H#1", "wavenumber_cm⁻¹": 2048, "shift_cm⁻¹": -785.9, "ratio_of_H's_to_D's": 1.384}, {"change": "¹⁰B in place of ¹¹B at B#2", "wavenumber_cm⁻¹": 2839, "shift_cm⁻¹": 4.6}], "anharmonic_in_r²SCAN": {"fundamental_cm⁻¹": "not given, as the stretch pulls on the neighbours too hard for one coordinate to describe it, which makes its harmonic value rough too", "change_in_B#2–H#1_in_Å_and_energy_in_eV": ["-0.275 1.715", "-0.138 0.343", "0.000 0.000", "0.138 0.242", "0.275 0.838", "0.413 1.651"]}, "by_method_cm⁻¹": {"r²SCAN": 2834, "HSE06": 2864, "PBEsol": 2615, "RPBE": 2678}, "methods'_range_as_%_of_their_mean": 9.1}, {"r²SCAN_wavenumber_cm⁻¹": 2144, "degeneracy": 1, "lies": "63% above the host's phonon bands", "motion": "H#1 moves across its bond to B#2: a bend, or wag.", "shares_of_its_kinetic_energy": {"H#1": 0.96}, "moves_for_a_longest_of_1": {"H#1": "0.94 0.23 -0.24"}, "changes_of_bonds_with_those_moves": {"H#1–B#2": 0.29, "H#1–Mg#3": 0.83}, "direction_of_H#1's_move": "20° from a ⟨100⟩ direction", "isotopes_in_r²SCAN": [{"change": "D in place of H at H#1", "wavenumber_cm⁻¹": 1553, "shift_cm⁻¹": -590.6, "ratio_of_H's_to_D's": 1.38}], "by_method_cm⁻¹": {"r²SCAN": 2144, "HSE06": 2147, "PBEsol": 2061, "RPBE": 2089}, "methods'_range_as_%_of_their_mean": 4.1}, {"r²SCAN_wavenumber_cm⁻¹": 1766, "degeneracy": 1, "lies": "35% above the host's phonon bands", "motion": "H#1 moves across its bond to B#2: a bend, or wag.", "shares_of_its_kinetic_energy": {"H#1": 0.92}, "moves_for_a_longest_of_1": {"H#1": "0.01 0.71 0.71"}, "direction_of_H#1's_move": "0° from a ⟨110⟩ direction", "isotopes_in_r²SCAN": [{"change": "D in place of H at H#1", "no_value": "It then mixes with other modes, or no longer counts as local."}], "by_method_cm⁻¹": {"r²SCAN": 1766, "HSE06": 1784, "PBEsol": 1715, "RPBE": 1740}, "methods'_range_as_%_of_their_mean": 3.9}], "light_atoms_in_r²SCAN": [{"atom": "H#1", "neighbours_Å": {"B#2": 1.159, "Mg#3": 1.585}, "angle_between_them_°": 110, "principal_axes": [{"axis": "-0.32 0.67 -0.67", "force_constant_eV/Å²": 28.6, "own_wavenumber_cm⁻¹": 2778, "quartiles_cm⁻¹": [2830, 2830, 2830]}, {"axis": "0.95 0.22 -0.23", "force_constant_eV/Å²": 16.5, "own_wavenumber_cm⁻¹": 2107, "quartiles_cm⁻¹": [2140, 2140, 2140]}, {"axis": "0.01 0.71 0.71", "force_constant_eV/Å²": 10.9, "own_wavenumber_cm⁻¹": 1711, "quartiles_cm⁻¹": [1770, 1770, 1770]}], "harmonic_zero_point_energy_saved_by_D_meV": 118}], "bonds_by_method_Å": {"H#1–B#2": {"r²SCAN": 1.159, "HSE06": 1.158, "PBEsol": 1.198, "RPBE": 1.185}}, "host_crystal": {"primitive_cell_Å": ["1.8049 -1.8049 0.0000", "-1.8049 0.0000 -1.8049", "1.8049 1.8049 0.0000"], "supercell_matrices": {"96 sites": [[2, -2, 0], [4, 3, 3], [-2, 1, 3]]}}, "run_times": ["r²SCAN relaxation, force constants and local modes, in VASP, in the small cell (97 atoms): 974 s on 16 vCPUs (AMD EPYC).", "HSE06 relaxation and displacements, in VASP, in the small cell (97 atoms): 1,675 s on 16 vCPUs (AMD EPYC).", "PBEsol relaxation and displacements, in VASP, in the small cell (97 atoms): 331 s on 16 vCPUs (AMD EPYC).", "RPBE relaxation and displacements, in VASP, in the small cell (97 atoms): 254 s on 16 vCPUs (AMD EPYC).", "r²SCAN single point at another spin, in VASP, in the small cell (97 atoms): 118 s on 16 vCPUs (AMD EPYC)."]}